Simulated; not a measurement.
{"material": "R-3m NaTmS₂(10-14) on Fm-3m Rb₂Te(110)", "family": "junctions of semiconductors and insulators", "design": {"substrate": "Rb2Te", "film": "NaTmS2", "fit": 1}, "method": "One abrupt interface between two stoichiometric slabs in vacuum, at 0 K, with the film strained to the substrate. Indices are on the axes of each space group's standard setting. Each crystal was relaxed beforehand in r²SCAN+rVV10 in VASP. The learned potential PET-MAD ranked its faces and endings, and with D3 chose the arrangement, and but for magnetic metals and some other magnets set the film's thinning and inner displacements and each slab's far face, which DFT holds as they are. r²SCAN+rVV10 in our DFT code (PAW, 480 eV, dipole correction) relaxed up to 6 Å on each side of the interface, and the same atoms of each slab alone, for up to three pairs of endings. The values are those of the pair with the highest work of separation less the cost of its two cuts, which is the potential's less what the bare slabs gain in DFT. Band edges are those of the unstrained bulk crystals in HSE06, plus any spin–orbit shift from r²SCAN in VASP, lined up by the atoms' potentials in each slab's middle, and followed to the interface along any field there.", "check_against_measurements": {"summary": "The valence offsets were compared with published measurements on 103 pairs, whatever face was measured, and the conduction offsets on 40, many of them derived from measured gaps. They were 0.91 and 0.93 eV off (root mean square). Half of the valence offsets were within 0.38 eV, but 19 missed by over 1 eV, and the worst by 3.9 eV. Sorted afterwards, those with a face that is said to be made neutral by a partly filled plane, or with a warning of a field, did no better than predicting no change, and those with a gap of over 6 eV were about 1.2 eV off. The work and the dipole are unchecked. About a fifth of the library was added after this comparison: most of its magnets, ordered alloys and semimetals, every crystal of over 24 atoms, and those with Pr, Nd or a noble gas.", "properties": {"valence offset": {"bar": "missed, with a mean error in a change of 0.92 eV, against a bar of 0.35 and 1.76 for predicting no change", "least_change_taken_as_resolved": "0.95 eV"}, "conduction offset": {"bar": "missed, with a mean error in a change of 0.70 eV, against a bar of 0.35 and 1.42 for predicting no change", "least_change_taken_as_resolved": "0.95 eV"}}}, "known_limit": "Where our DFT code holds a lanthanide's 4f shell in the core, it uses pslibrary's PAW files with an added f projector. That projector was set by agreement with VASP, so a repeat in VASP isn't wholly independent. Our DFT code often warns that a k-mesh, which is shifted off Γ, lacks the crystal's symmetry. For 107 bulk crystals with that warning, the HSE06 gaps were within 0.1 eV of VASP's. Its effect on the slabs is untested.", "warnings": ["The 4f electrons of Tm are held in the core, as for a trivalent atom, by pslibrary's PAW files with an added f projector that was set by agreement with VASP.", "Nothing tests how far the two crystals would react in time, or whether this interface could be grown. Other faces, endings or oxygen contents can give very different values."], "substrate": {"formula": "Rb2Te", "space_group": "Fm-3m", "lattice_lengths_A": [8.488, 8.488, 8.488], "face": "(110)", "cells_in_the_ending": 1, "outer_planes_before_relaxing": "Rb₂Te, Rb₂Te at 3.0 Å", "on_the_relaxed_bare_face": "each element's outermost atom lies at a depth of 0.0 Å for Rb and 0.1 Å for Te", "hse06_gap_eV": 2.52, "r2scan_rvv10_gap_without_spin_orbit_coupling_eV": 2.21, "spin_orbit_coupling_included": true, "bare_ionisation_energy_eV": 4.2, "bare_electron_affinity_eV": 1.68}, "film": {"formula": "NaTmS2", "space_group": "R-3m", "lattice_lengths_A": [3.896, 3.896, 19.649], "face": "(10-14)", "cells_in_the_ending": 1, "outer_planes_before_relaxing": "NaTmS₂, NaTmS₂ at 2.9 Å", "on_the_relaxed_bare_face": "each element's outermost atom lies at a depth of 0.0 Å for S, 0.1 Å for Na and 0.3 Å for Tm", "note": "The lattice lengths are the unstrained crystal's, and the bare levels the strained film's.", "hse06_gap_eV": 3.17, "r2scan_rvv10_gap_without_spin_orbit_coupling_eV": 2.67, "spin_orbit_coupling_included": true, "bare_ionisation_energy_eV": 5.77, "bare_electron_affinity_eV": 2.6}, "fit": "5 cells of NaTmS₂(10-14) on 3 of Rb₂Te(110), with [3-2-1-1] along [001], in 152.8 Å² and 194 atoms; the film is strained by +3.0% and −4.2% in the plane and +0.7% along its normal", "values": {"valence_offset_eV": -0.95, "conduction_offset_eV": -0.3, "work_of_separation_J_per_m2": 0.34, "shortest_distance_across_A": 3.13, "interface_dipole_eV": 0.62, "alignment": "staggered (type II), with the lower conduction edge in NaTmS₂ and the higher valence edge in Rb₂Te"}, "standard_errors": {}, "definitions": {"valence_offset_eV": "The film's valence edge less the substrate's.", "conduction_offset_eV": "The film's conduction edge less the substrate's.", "work_of_separation_J_per_m2": "The energy to part the interface into two relaxed slabs, with the film still strained.", "shortest_distance_across_A": "The shortest distance between an atom of the substrate and one of the film.", "interface_dipole_eV": "How far joining raises the film's levels against the substrate's, from where a common vacuum level puts them."}, "search": ["the learned potential PET-MAD, with D3's dispersion, relaxed 32 placings, and has a work of separation of 0.39 J/m² for this one", "Rb₂Te ends, before relaxing and in one cell of its face, in Rb₂Te, Rb₂Te at 3.0 Å", "NaTmS₂ ends, before relaxing and in one cell of its face, in NaTmS₂, NaTmS₂ at 2.9 Å", "the potential has no spin, and was given Y in place of Tm"], "other_endings": [], "bonding": "shortest distance across 3.13 Å (Na–Te, the film's atom first); contacts within 1.17 times their covalent radii and 0.7 Å of both atoms' shortest: Na–Te 0.7 per nm² at 3.13 Å, Tm–Te 1.3 per nm² at 3.17 Å, S–Rb 3.9 per nm² at 3.31–3.76 Å, Na–Rb 2.0 per nm² at 3.36–3.74 Å, Tm–Rb 1.3 per nm² at 3.87–3.94 Å", "structure": {"cell_A": [[0.0, 8.488, 0.0], [-18.007, 0.0, 0.0], [0.0, 0.0, 50.4]], "symbols": "Rb Rb Te Rb Rb Te Rb Rb Te Rb Rb Te Rb Rb Te Rb Rb Te Rb Rb Te Rb Rb Te Rb Rb Te Rb Rb Te Rb Rb Te Rb Rb Te Rb Rb Te Rb Rb Te Rb Rb Te Rb Rb Te Rb Rb Te Rb Rb Te S Na Tm S S Na Tm S S Na Tm S S Na Tm S S Na Tm S S Na Tm S S Na Tm S S Na Tm S S Na Tm S S Na Tm S S Na Tm S S Na Tm S S Na Tm S S Na Tm S S Na Tm S S Na Tm S S Na Tm S S Na Tm S S Na Tm S S Na Tm S S Na Tm S S Na Tm S S Na Tm S S Na Tm S S Na Tm S S Na Tm S S Na Tm S S Na Tm S S Na Tm S S Na Tm S S Na Tm S S Na Tm S S Na Tm S S Na Tm S S Na Tm S", "substrate_atoms": 54, "positions_from_the_learned_potential_A": [[-12.01, 6.22, 7.53], [-12.01, 2.26, 7.53], [-9.01, 4.24, 7.66], [-9.01, 2.11, 10.55], [-9.01, 6.38, 10.55], [-12.01, 8.49, 10.43], [-12.0, 6.37, 13.5], [-12.0, 2.12, 13.5], [-9.0, 4.24, 13.5], [-9.0, 2.12, 16.51], [-9.0, 6.37, 16.51], [-12.0, 0.0, 16.51], [-12.02, 6.33, 19.4], [-11.98, 2.23, 19.37], [-8.97, 4.39, 19.47], [-9.15, 2.24, 22.36], [-9.11, 6.51, 22.61], [-11.97, 0.11, 22.1], [-6.01, 6.22, 7.53], [-6.01, 2.26, 7.53], [-3.01, 4.24, 7.66], [-3.0, 2.11, 10.55], [-3.0, 6.38, 10.55], [-6.01, 8.49, 10.43], [-6.0, 6.37, 13.5], [-6.0, 2.12, 13.5], [-3.0, 4.24, 13.5], [-3.0, 2.12, 16.51], [-3.0, 6.37, 16.51], [-6.0, 0.0, 16.51], [-6.04, 6.5, 19.6], [-6.06, 2.27, 19.43], [-3.04, 4.22, 19.55], [-2.88, 1.87, 22.3], [-3.29, 6.16, 22.73], [-6.15, 0.39, 22.47], [-0.01, 6.22, 7.53], [-0.0, 2.26, 7.53], [-15.01, 4.24, 7.66], [-15.01, 2.11, 10.55], [-15.01, 6.38, 10.55], [-0.01, 8.49, 10.43], [0.0, 6.37, 13.5], [-18.01, 2.12, 13.5], [-15.01, 4.24, 13.5], [-15.01, 2.12, 16.51], [-15.01, 6.37, 16.51], [0.0, 0.0, 16.51], [-0.02, 6.14, 19.42], [-17.95, 1.93, 19.61], [-15.06, 4.1, 19.52], [-14.95, 1.9, 22.74], [-14.77, 6.36, 22.31], [-17.99, 7.88, 22.49], [-17.81, 1.27, 42.87], [-16.99, 7.18, 42.72], [-0.84, 3.68, 42.55], [-1.81, 6.22, 42.62], [-0.77, 3.79, 39.91], [-17.95, 1.2, 39.9], [-1.72, 6.33, 39.89], [-2.71, 0.32, 39.78], [-1.71, 6.35, 37.13], [-0.88, 3.73, 37.03], [-17.08, 7.12, 37.03], [-0.04, 1.11, 36.92], [-17.05, 7.13, 34.33], [-1.81, 6.21, 34.23], [-0.01, 1.12, 34.23], [-4.58, 5.29, 34.12], [-17.99, 1.12, 31.53], [-17.15, 6.99, 31.43], [-0.94, 3.6, 31.43], [-1.91, 6.07, 31.32], [-0.92, 3.61, 28.68], [-0.08, 1.01, 28.66], [-1.87, 6.1, 28.58], [-2.87, 0.15, 28.62], [-1.92, 6.17, 25.82], [-1.03, 3.58, 25.85], [-17.3, 7.09, 25.52], [-0.24, 1.05, 25.89], [-3.41, 2.97, 42.87], [-2.59, 0.39, 42.72], [-4.45, 5.37, 42.55], [-5.41, 7.92, 42.62], [-4.37, 5.49, 39.91], [-3.54, 2.89, 39.9], [-5.32, 8.02, 39.89], [-6.31, 2.02, 39.78], [-5.31, 8.04, 37.13], [-4.48, 5.42, 37.03], [-2.68, 0.33, 37.03], [-3.64, 2.81, 36.92], [-2.65, 0.34, 34.33], [-5.41, 7.91, 34.23], [-3.61, 2.81, 34.23], [-8.18, 6.99, 34.12], [-3.58, 2.82, 31.53], [-2.75, 0.2, 31.43], [-4.55, 5.29, 31.43], [-5.51, 7.77, 31.32], [-4.52, 5.3, 28.7], [-3.74, 2.73, 28.55], [-5.5, 7.83, 28.59], [-6.48, 1.82, 28.28], [-5.33, 7.72, 25.92], [-4.84, 5.05, 25.96], [-2.76, 0.25, 26.01], [-3.81, 2.61, 25.39], [-7.01, 4.67, 42.87], [-6.19, 2.08, 42.72], [-8.05, 7.07, 42.55], [-9.01, 1.13, 42.62], [-7.97, 7.18, 39.91], [-7.14, 4.59, 39.9], [-8.93, 1.23, 39.89], [-9.91, 3.72, 39.78], [-8.91, 1.25, 37.13], [-8.08, 7.12, 37.03], [-6.28, 2.03, 37.03], [-7.25, 4.5, 36.92], [-6.25, 2.04, 34.33], [-9.01, 1.12, 34.23], [-7.21, 4.51, 34.23], [-11.78, 0.2, 34.12], [-7.18, 4.52, 31.53], [-6.35, 1.9, 31.43], [-8.15, 6.99, 31.43], [-9.12, 0.98, 31.32], [-8.11, 6.95, 28.67], [-7.26, 4.36, 28.66], [-9.08, 0.96, 28.52], [-10.04, 3.51, 28.53], [-9.1, 0.99, 25.75], [-8.14, 6.81, 25.88], [-6.4, 1.69, 25.38], [-7.54, 4.18, 25.07], [-10.61, 6.37, 42.87], [-9.79, 3.78, 42.72], [-11.65, 0.28, 42.55], [-12.61, 2.83, 42.62], [-11.57, 0.39, 39.91], [-10.74, 6.29, 39.9], [-12.53, 2.93, 39.89], [-13.51, 5.42, 39.78], [-12.51, 2.95, 37.13], [-11.68, 0.33, 37.03], [-9.88, 3.73, 37.03], [-10.85, 6.2, 36.92], [-9.85, 3.73, 34.33], [-12.61, 2.81, 34.23], [-10.81, 6.21, 34.23], [-15.38, 1.89, 34.12], [-10.78, 6.22, 31.53], [-9.95, 3.6, 31.43], [-11.75, 0.2, 31.43], [-12.72, 2.68, 31.32], [-11.72, 0.2, 28.66], [-10.88, 6.13, 28.55], [-12.7, 2.67, 28.57], [-13.66, 5.24, 28.57], [-12.69, 2.8, 25.8], [-11.88, 0.14, 25.2], [-10.03, 3.55, 25.91], [-10.98, 5.98, 25.54], [-14.21, 8.07, 42.87], [-13.39, 5.48, 42.72], [-15.25, 1.98, 42.55], [-16.21, 4.52, 42.62], [-15.17, 2.09, 39.91], [-14.35, 7.99, 39.9], [-16.13, 4.63, 39.89], [-17.11, 7.12, 39.78], [-16.12, 4.65, 37.13], [-15.28, 2.03, 37.03], [-13.48, 5.42, 37.03], [-14.45, 7.9, 36.92], [-13.45, 5.43, 34.33], [-16.22, 4.51, 34.23], [-14.41, 7.91, 34.23], [-0.98, 3.59, 34.12], [-14.38, 7.91, 31.53], [-13.55, 5.29, 31.43], [-15.35, 1.9, 31.43], [-16.32, 4.37, 31.32], [-15.32, 1.93, 28.71], [-14.53, 7.84, 28.52], [-16.33, 4.44, 28.53], [-17.28, 6.92, 28.4], [-16.19, 4.5, 25.71], [-15.53, 1.8, 26.04], [-13.56, 5.38, 25.97], [-14.66, 7.75, 25.45]], "relaxed_positions_A": [[-12.01, 6.22, 7.53], [-12.01, 2.26, 7.53], [-9.01, 4.24, 7.66], [-9.01, 2.11, 10.55], [-9.01, 6.38, 10.55], [-12.01, 8.49, 10.43], [-12.0, 6.37, 13.5], [-12.0, 2.12, 13.5], [-9.0, 4.24, 13.5], [-9.0, 2.12, 16.51], [-9.0, 6.37, 16.51], [-12.0, 0.0, 16.51], [-12.03, 6.31, 19.36], [-11.97, 2.23, 19.33], [-8.98, 4.38, 19.49], [-9.17, 2.25, 22.41], [-9.14, 6.49, 22.62], [-11.98, 0.07, 22.06], [-6.01, 6.22, 7.53], [-6.01, 2.26, 7.53], [-3.01, 4.24, 7.66], [-3.0, 2.11, 10.55], [-3.0, 6.38, 10.55], [-6.01, 8.49, 10.43], [-6.0, 6.37, 13.5], [-6.0, 2.12, 13.5], [-3.0, 4.24, 13.5], [-3.0, 2.12, 16.51], [-3.0, 6.37, 16.51], [-6.0, 0.0, 16.51], [-6.04, 6.53, 19.62], [-6.08, 2.27, 19.44], [-3.03, 4.21, 19.58], [-2.86, 1.89, 22.38], [-3.27, 6.19, 22.73], [-6.17, 0.41, 22.54], [-0.01, 6.22, 7.53], [-0.0, 2.26, 7.53], [-15.01, 4.24, 7.66], [-15.01, 2.11, 10.55], [-15.01, 6.38, 10.55], [-0.01, 8.49, 10.43], [0.0, 6.37, 13.5], [-18.01, 2.12, 13.5], [-15.01, 4.24, 13.5], [-15.01, 2.12, 16.51], [-15.01, 6.37, 16.51], [0.0, 0.0, 16.51], [-0.01, 6.13, 19.41], [-17.96, 1.9, 19.63], [-15.05, 4.08, 19.54], [-14.95, 1.86, 22.71], [-14.77, 6.31, 22.35], [-17.98, 7.83, 22.54], [-17.78, 1.33, 42.8], [-16.96, 7.23, 42.64], [-0.81, 3.73, 42.48], [-1.77, 6.27, 42.55], [-0.73, 3.84, 39.83], [-17.91, 1.25, 39.82], [-1.69, 6.38, 39.81], [-2.67, 0.38, 39.71], [-1.68, 6.4, 37.05], [-0.84, 3.78, 36.95], [-17.05, 7.18, 36.95], [-0.01, 1.16, 36.85], [-17.02, 7.18, 34.25], [-1.78, 6.26, 34.15], [0.03, 1.17, 34.15], [-4.54, 5.34, 34.05], [-17.95, 1.17, 31.45], [-17.12, 7.04, 31.35], [-0.91, 3.65, 31.35], [-1.88, 6.12, 31.25], [-0.88, 3.66, 28.66], [-0.07, 1.03, 28.63], [-1.85, 6.12, 28.55], [-2.87, 0.14, 28.59], [-1.9, 6.19, 25.84], [-1.02, 3.58, 25.84], [-17.3, 7.09, 25.54], [-0.27, 1.01, 25.89], [-3.37, 3.03, 42.8], [-2.55, 0.44, 42.64], [-4.41, 5.43, 42.48], [-5.37, 7.97, 42.55], [-4.33, 5.54, 39.83], [-3.51, 2.95, 39.82], [-5.29, 8.08, 39.81], [-6.27, 2.08, 39.71], [-5.28, 8.1, 37.05], [-4.44, 5.48, 36.95], [-2.64, 0.38, 36.95], [-3.61, 2.86, 36.85], [-2.61, 0.39, 34.25], [-5.38, 7.96, 34.15], [-3.58, 2.87, 34.15], [-8.15, 7.04, 34.05], [-3.54, 2.87, 31.45], [-2.71, 0.25, 31.35], [-4.51, 5.35, 31.35], [-5.48, 7.82, 31.25], [-4.48, 5.34, 28.68], [-3.73, 2.75, 28.5], [-5.49, 7.84, 28.56], [-6.48, 1.8, 28.27], [-5.31, 7.74, 25.94], [-4.82, 5.06, 25.94], [-2.77, 0.23, 26.04], [-3.83, 2.56, 25.47], [-6.97, 4.72, 42.8], [-6.15, 2.14, 42.64], [-8.01, 7.12, 42.48], [-8.97, 1.18, 42.55], [-7.93, 7.24, 39.83], [-7.11, 4.64, 39.82], [-8.89, 1.28, 39.81], [-9.87, 3.77, 39.71], [-8.88, 1.3, 37.05], [-8.04, 7.18, 36.95], [-6.24, 2.08, 36.95], [-7.21, 4.56, 36.85], [-6.21, 2.09, 34.25], [-8.98, 1.17, 34.15], [-7.18, 4.56, 34.15], [-11.75, 0.25, 34.05], [-7.15, 4.57, 31.45], [-6.31, 1.95, 31.35], [-8.11, 7.04, 31.35], [-9.08, 1.03, 31.25], [-8.09, 7.01, 28.66], [-7.25, 4.38, 28.55], [-9.06, 0.99, 28.5], [-10.04, 3.51, 28.51], [-9.09, 1.02, 25.79], [-8.14, 6.83, 25.88], [-6.4, 1.68, 25.44], [-7.55, 4.16, 25.21], [-10.58, 6.42, 42.8], [-9.75, 3.83, 42.64], [-11.61, 0.33, 42.48], [-12.58, 2.88, 42.55], [-11.53, 0.45, 39.83], [-10.71, 6.34, 39.82], [-12.49, 2.98, 39.81], [-13.48, 5.47, 39.71], [-12.48, 3.0, 37.05], [-11.64, 0.38, 36.95], [-9.84, 3.78, 36.95], [-10.81, 6.26, 36.85], [-9.81, 3.79, 34.25], [-12.58, 2.87, 34.15], [-10.78, 6.26, 34.15], [-15.35, 1.95, 34.05], [-10.75, 6.27, 31.45], [-9.91, 3.65, 31.35], [-11.71, 0.25, 31.35], [-12.68, 2.73, 31.25], [-11.69, 0.26, 28.65], [-10.87, 6.16, 28.51], [-12.69, 2.69, 28.55], [-13.66, 5.23, 28.53], [-12.67, 2.81, 25.83], [-11.88, 0.12, 25.19], [-10.03, 3.55, 25.95], [-11.01, 5.94, 25.55], [-14.18, 8.12, 42.8], [-13.35, 5.53, 42.64], [-15.21, 2.03, 42.48], [-16.18, 4.58, 42.55], [-15.14, 2.14, 39.83], [-14.31, 8.04, 39.82], [-16.09, 4.68, 39.81], [-17.08, 7.17, 39.71], [-16.08, 4.7, 37.05], [-15.25, 2.08, 36.95], [-13.44, 5.48, 36.95], [-14.41, 7.95, 36.85], [-13.41, 5.48, 34.25], [-16.18, 4.56, 34.15], [-14.38, 7.96, 34.15], [-0.94, 3.64, 34.05], [-14.35, 7.97, 31.45], [-13.51, 5.35, 31.35], [-15.31, 1.95, 31.35], [-16.28, 4.43, 31.25], [-15.29, 1.98, 28.69], [-14.51, 7.86, 28.48], [-16.31, 4.47, 28.51], [-17.28, 6.91, 28.36], [-16.18, 4.51, 25.74], [-15.55, 1.79, 26.02], [-13.58, 5.35, 25.98], [-14.67, 7.7, 25.49]], "largest_force_eV_per_A": 0.049}, "run_times": ["structure search with the learned potential PET-MAD and D3 (194 atoms): 219 s on 16 vCPUs (AMD EPYC).", "r²SCAN+rVV10 potentials and edges of a bulk crystal in our DFT code, 2 runs (3 to 4 atoms): 4 to 8 s each on 16 vCPUs (AMD EPYC, Intel Xeon).", "HSE06 band edges of a bulk crystal in our DFT code (3 atoms): 5 s on 16 vCPUs (AMD EPYC).", "HSE06 band edges of a bulk crystal in our DFT code (4 atoms): 19 s on 16 vCPUs (AMD EPYC).", "r²SCAN+rVV10 relaxation of a slab in our DFT code, 3 runs (54 to 194 atoms): 28 to 1,138 s each on 16 vCPUs (AMD EPYC, Intel Xeon).", "r²SCAN+rVV10 single point of a slab in our DFT code (194 atoms): 257 s on 60 vCPUs (Intel Xeon).", "r²SCAN+rVV10 single point of a slab in our DFT code, 2 runs (54 to 140 atoms): 86 to 490 s each on 16 vCPUs (Intel Xeon)."]}